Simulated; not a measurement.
{"formula": "Fr5AgO2Se", "space_group": "P4/mmm", "property": "band gap", "method": {"name": "HSE06, without phonons or spin–orbit coupling, but for the values that name the coupling", "program": "dft", "known_error": "In our tests on 80 compounds of Cu or Ag, HSE06 missed the measured gap by 0.35 eV on average, and was usually too narrow."}, "notes": ["The change that spin–orbit coupling makes to the gap is from HSE06 made self-consistent with it.", "The remaining notes are on the crystal's structure and ground state.", "Nearly all the compounds of Fr from which the hull is built are copies of like elements' compounds, so a missing competing phase is likelier than usual."], "structure": {"cell": {"a": 5.956, "c": 9.875}, "sites": [["Fr", "1a", 0, 0, 0], ["Fr", "4i", 0, 0.5, 0.2588], ["Ag", "1b", 0, 0, 0.5], ["O", "2g", 0, 0, 0.2969], ["Se", "1c", 0.5, 0.5, 0]], "relaxed_in": "r²SCAN+rVV10", "starting_structure": "a guess, made by putting other elements into another crystal's structure, with its cell estimated from like compounds, by learned potentials and a fit to DFT's volumes"}, "values": {"band_gap_eV": 1.8, "gap_type": "indirect, but nearly direct", "valence_top_at": "Z", "conduction_bottom_at": "Γ", "least_direct_gap_eV": 1.83, "least_direct_gap_at": "Γ", "band_gap_with_spin_orbit_eV": 1.79, "gap_type_with_spin_orbit": "indirect", "least_direct_gap_with_spin_orbit_eV": 1.84}, "ground_state": {"method": "r²SCAN+rVV10", "program": "dft", "energy_above_hull_meV_per_atom": 33, "band_gap_eV": 0.91, "band_gap_with_spin_orbit_eV": 0.91, "magnetic_order": "none"}, "run_times": {"this_property": ["HSE06 single point with band energies (9 atoms, 75 k-points, bands at 3 k-points): 34 s on 32 vCPUs (Intel Xeon).", "HSE06 single point (9 atoms, 18 k-points): 11 s on 16 vCPUs (Intel Xeon).", "HSE06+SOC single point (9 atoms, 18 k-points): 6.3 min on 32 vCPUs (Intel Xeon).", "Together these used 3.7 vCPU-hours."]}}